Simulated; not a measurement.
{"formula": "La4Au9Al13", "space_group": "P-6m2", "property": "Bader charges", "method": {"name": "r²SCAN, with Bader's analysis of the density", "program": "our DFT code", "known_error": "In our tests on over 100 crystals, our DFT code's and VASP's mean charges of an element differed by 0.01 e in the median, and by about 0.3 e at most, in perchlorates, where our DFT code's match a calculation with all the electrons."}, "notes": ["Sites are numbered by element in the order of the structure's list, and are given only where an element's atoms differ by 0.05 e or more.", "A Bader charge is not an oxidation state: in a salt it's usually smaller, and in an alloy it also counts how the atoms share the space.", "Our own script averages the atoms' charges, and gives any maximum of the density on a bond between two like atoms of a non-metal or metalloid to those atoms.", "Electrons between the atoms, as in an electride, count as an atom's unless the density has a maximum there.", "The values leave out spin–orbit coupling."], "values": {"mean_charges_e": {"La": 1.56, "Au": -2.95, "Al": 1.56}, "charges_of_unlike_sites_e": {"Au1": -3.13, "Au2": -2.35, "Au3": -3.37, "Al1": 1.12, "Al2": 1.59, "Al3": 1.53, "Al4": 1.64}, "mean_basin_volumes_Å3": {"La": 22.2, "Au": 33.3, "Al": 9.3}}, "structure": {"cell": {"a": 11.726, "c": 4.287}, "sites": [["La", "1a", 0, 0, 0], ["La", "3k", 0.4627, 0.5373, 0.5], ["Au", "3j", 0.2077, 0.7923, 0], ["Au", "3j", 0.5816, 0.4184, 0], ["Au", "3k", 0.8753, 0.1247, 0.5], ["Al", "1c", "1/3", "2/3", 0], ["Al", "3k", 0.1346, 0.8654, 0.5], ["Al", "3k", 0.7486, 0.2514, 0.5], ["Al", "6l", 0.3232, 0.0432, 0]], "relaxed_in": "r²SCAN", "starting_structure": "a guess, made by putting other elements into another crystal's structure, and relaxing or resizing it with learned potentials"}, "ground_state": {"method": "r²SCAN", "program": "our DFT code", "energy_above_hull_meV_per_atom": 0, "magnetic_order": "none"}, "run_times": {"this_property": ["Our DFT code, r²SCAN single point with Bader charges (26 atoms, 300 k-points): 45 s on 16 vCPUs (AMD EPYC)."]}}